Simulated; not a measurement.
{"material": "P6₃mc InN(10-10) on P4/nmm LiOH(001)", "family": "junctions of semiconductors and insulators", "design": {"substrate": "LiOH", "film": "InN", "fit": 1}, "method": "One abrupt interface between two stoichiometric slabs in vacuum, at 0 K, with the film strained to the substrate. Indices are on the axes of each space group's standard setting. Each crystal was relaxed beforehand in r²SCAN+rVV10 in VASP. The learned potential PET-MAD ranked its faces and endings, and with D3 chose the arrangement, and but for magnetic metals and some other magnets set the film's thinning and inner displacements and each slab's far face, which DFT holds as they are. r²SCAN+rVV10 in our DFT code (PAW, 480 eV, dipole correction) relaxed up to 6 Å on each side of the interface, and the same atoms of each slab alone, for up to three pairs of endings. The values are those of the pair with the highest work of separation less the cost of its two cuts, which is the potential's less what the bare slabs gain in DFT. Band edges are those of the unstrained bulk crystals in HSE06, plus any spin–orbit shift from r²SCAN in VASP, lined up by the atoms' potentials in each slab's middle, and followed to the interface along any field there.", "check_against_measurements": {"summary": "The valence offsets were compared with published measurements on 103 pairs, whatever face was measured, and the conduction offsets on 40, many of them derived from measured gaps. They were 0.91 and 0.93 eV off (root mean square). Half of the valence offsets were within 0.38 eV, but 19 missed by over 1 eV, and the worst by 3.9 eV. Sorted afterwards, those with a face that is said to be made neutral by a partly filled plane, or with a warning of a field, did no better than predicting no change, and those with a gap of over 6 eV were about 1.2 eV off. The work and the dipole are unchecked. About a fifth of the library was added after this comparison: most of its magnets, ordered alloys and semimetals, every crystal of over 24 atoms, and those with Pr, Nd or a noble gas.", "properties": {"valence offset": {"bar": "missed, with a mean error in a change of 0.92 eV, against a bar of 0.35 and 1.76 for predicting no change", "least_change_taken_as_resolved": "0.95 eV"}, "conduction offset": {"bar": "missed, with a mean error in a change of 0.70 eV, against a bar of 0.35 and 1.42 for predicting no change", "least_change_taken_as_resolved": "0.95 eV"}}}, "warnings": ["Nothing tests how far the two crystals would react in time, or whether this interface could be grown. Other faces, endings or oxygen contents can give very different values."], "caution": "Some of these results are doubtful; see the notes after them.", "substrate": {"formula": "LiOH", "space_group": "P4/nmm", "lattice_lengths_A": [3.505, 3.505, 4.086], "face": "(001)", "cells_in_the_ending": 1, "outer_planes_before_relaxing": "H, O at 1.0 Å, Li₂ at 1.8 Å, O at 2.6 Å", "on_the_relaxed_bare_face": "each element's outermost atom lies at a depth of 0.0 Å for H, 1.0 Å for O and 1.8 Å for Li", "hse06_gap_eV": 6.19, "r2scan_rvv10_gap_without_spin_orbit_coupling_eV": 4.93, "spin_orbit_coupling_included": false, "bare_ionisation_energy_eV": 6.0, "bare_electron_affinity_eV": -0.19}, "film": {"formula": "InN", "space_group": "P6_3mc", "lattice_lengths_A": [3.54, 3.54, 5.723], "face": "(10-10)", "cells_in_the_ending": 1, "outer_planes_before_relaxing": "InN, InN at 1.0 Å", "on_the_relaxed_bare_face": "each element's outermost atom lies at a depth of 0.0 Å for N and 0.3 Å for In", "note": "The lattice lengths are the unstrained crystal's, and the bare levels the strained film's.", "hse06_gap_eV": 0.68, "r2scan_rvv10_gap_without_spin_orbit_coupling_eV": 0.04, "spin_orbit_coupling_included": true, "bare_ionisation_energy_eV": 5.92, "bare_electron_affinity_eV": 5.23}, "fit": "3 cells of InN(10-10) on 5 of LiOH(001), with [1-210] along [100], in 61.4 Å² and 246 atoms; the film is strained by +2.1% and −1.0% in the plane and −0.2% along its normal", "values": {"valence_offset_eV": 2.93, "conduction_offset_eV": -2.58, "work_of_separation_J_per_m2": 0.97, "shortest_distance_across_A": 1.61, "interface_dipole_eV": 2.84, "alignment": "straddling (type I), with the lower conduction edge in InN and the higher valence edge in InN"}, "standard_errors": {}, "definitions": {"valence_offset_eV": "The film's valence edge less the substrate's.", "conduction_offset_eV": "The film's conduction edge less the substrate's.", "work_of_separation_J_per_m2": "The energy to part the interface into two relaxed slabs, with the film still strained.", "shortest_distance_across_A": "The shortest distance between an atom of the substrate and one of the film.", "interface_dipole_eV": "How far joining raises the film's levels against the substrate's, from where a common vacuum level puts them."}, "search": ["the learned potential PET-MAD, with D3's dispersion, relaxed 32 placings, and has a work of separation of 0.95 J/m² for this one", "LiOH ends, before relaxing and in one cell of its face, in H, O at 1.0 Å, Li₂ at 1.8 Å, O at 2.6 Å", "InN ends, before relaxing and in one cell of its face, in InN, InN at 1.0 Å"], "other_endings": [], "bonding": "shortest distance across 1.61 Å (N–H, the film's atom first); contacts within 1.17 times their covalent radii and 0.7 Å of both atoms' shortest: N–Li 1.6 per nm² at 2.06 Å, In–O 4.9 per nm² at 2.20–2.29 Å", "structure": {"cell_A": [[3.505, 0.0, 0.0], [0.0, 17.523, 0.0], [0.0, 0.0, 57.6]], "symbols": "H O Li Li O H H O Li Li O H H O Li Li O H H O Li Li O H H O Li Li O H H O Li Li O H H O Li Li O H H O Li Li O H H O Li Li O H H O Li Li O H H O Li Li O H H O Li Li O H H O Li Li O H H O Li Li O H H O Li Li O H H O Li Li O H H O Li Li O H H O Li Li O H H O Li Li O H H O Li Li O H H O Li Li O H H O Li Li O H H O Li Li O H H O Li Li O H H O Li Li O H In N In N In N In N In N In N In N In N In N In N In N In N In N In N In N In N In N In N In N In N In N In N In N In N In N In N In N In N In N In N In N In N In N In N In N In N In N In N In N In N In N In N In N In N In N In N In N In N", "substrate_atoms": 150, "positions_from_the_learned_potential_A": [[3.5, 1.74, 7.02], [0.0, 1.75, 7.97], [0.0, 17.52, 8.81], [1.75, 1.75, 8.81], [1.76, 17.52, 9.66], [1.74, 17.51, 10.62], [3.5, 1.75, 11.09], [0.0, 1.75, 12.05], [0.0, 0.0, 12.89], [1.75, 1.75, 12.89], [1.75, 0.0, 13.74], [1.75, 0.0, 14.7], [0.0, 1.75, 15.17], [0.0, 1.75, 16.14], [0.0, 0.0, 16.98], [1.75, 1.75, 16.98], [1.75, 0.0, 17.82], [1.75, 0.0, 18.79], [0.0, 1.75, 19.26], [0.0, 1.75, 20.22], [0.0, 0.0, 21.07], [1.75, 1.75, 21.07], [1.75, 0.0, 21.91], [1.73, 17.4, 22.86], [3.5, 2.12, 23.07], [0.0, 1.92, 24.01], [3.5, 0.04, 24.95], [1.75, 1.65, 24.47], [1.75, 0.19, 25.64], [1.75, 17.45, 26.64], [3.5, 5.25, 7.02], [0.0, 5.25, 7.97], [0.0, 3.5, 8.81], [1.75, 5.25, 8.81], [1.76, 3.5, 9.66], [1.74, 3.49, 10.62], [3.5, 5.25, 11.09], [0.0, 5.26, 12.05], [0.0, 3.5, 12.89], [1.75, 5.26, 12.89], [1.75, 3.5, 13.74], [1.75, 3.5, 14.7], [0.0, 5.26, 15.17], [0.0, 5.26, 16.14], [0.0, 3.5, 16.98], [1.75, 5.26, 16.98], [1.75, 3.5, 17.82], [1.75, 3.5, 18.79], [0.0, 5.26, 19.26], [0.0, 5.26, 20.22], [0.0, 3.5, 21.07], [1.75, 5.26, 21.07], [1.75, 3.5, 21.91], [1.74, 3.57, 22.87], [3.49, 5.31, 24.27], [3.5, 5.19, 25.23], [3.5, 3.25, 25.41], [1.75, 5.02, 26.11], [1.75, 2.84, 26.26], [1.74, 1.85, 26.29], [3.5, 8.75, 7.02], [0.0, 8.76, 7.97], [0.0, 7.01, 8.81], [1.75, 8.76, 8.81], [1.76, 7.01, 9.66], [1.74, 7.0, 10.62], [3.5, 8.76, 11.09], [0.0, 8.76, 12.05], [0.0, 7.01, 12.89], [1.75, 8.76, 12.89], [1.75, 7.01, 13.74], [1.75, 7.01, 14.7], [0.0, 8.76, 15.17], [0.0, 8.76, 16.14], [0.0, 7.01, 16.98], [1.75, 8.76, 16.98], [1.75, 7.01, 17.82], [1.75, 7.01, 18.79], [0.0, 8.76, 19.26], [0.0, 8.76, 20.22], [0.0, 7.01, 21.07], [1.75, 8.76, 21.07], [1.75, 7.01, 21.91], [1.74, 7.05, 22.87], [3.49, 8.28, 23.35], [3.5, 8.48, 24.29], [3.5, 7.14, 25.69], [1.75, 8.75, 25.02], [1.74, 7.6, 26.57], [1.74, 6.78, 27.14], [3.5, 12.26, 7.02], [0.0, 12.26, 7.97], [0.0, 10.51, 8.81], [1.75, 12.26, 8.81], [1.76, 10.51, 9.66], [1.74, 10.5, 10.62], [3.5, 12.26, 11.09], [0.0, 12.27, 12.05], [0.0, 10.51, 12.89], [1.75, 12.27, 12.89], [1.75, 10.51, 13.74], [1.75, 10.51, 14.7], [0.0, 12.27, 15.17], [0.0, 12.27, 16.14], [0.0, 10.51, 16.98], [1.75, 12.27, 16.98], [1.75, 10.51, 17.82], [1.75, 10.51, 18.79], [0.0, 12.27, 19.26], [0.0, 12.27, 20.22], [0.0, 10.51, 21.07], [1.75, 12.27, 21.07], [1.75, 10.51, 21.91], [1.74, 10.47, 22.87], [3.49, 12.65, 23.18], [0.0, 12.46, 24.12], [3.5, 10.48, 24.81], [1.75, 12.22, 24.72], [1.75, 10.55, 25.49], [1.75, 10.81, 26.46], [3.5, 15.76, 7.02], [0.0, 15.77, 7.97], [0.0, 14.01, 8.81], [1.75, 15.77, 8.81], [1.76, 14.02, 9.66], [1.74, 14.01, 10.62], [3.5, 15.76, 11.09], [0.0, 15.77, 12.05], [0.0, 14.02, 12.89], [1.75, 15.77, 12.89], [1.75, 14.02, 13.74], [1.75, 14.02, 14.7], [0.0, 15.77, 15.17], [0.0, 15.77, 16.14], [0.0, 14.02, 16.98], [1.75, 15.77, 16.98], [1.75, 14.02, 17.82], [1.75, 14.02, 18.79], [0.0, 15.77, 19.26], [0.0, 15.77, 20.22], [0.0, 14.02, 21.07], [1.75, 15.77, 21.07], [1.75, 14.02, 21.91], [1.74, 13.99, 22.87], [3.49, 15.39, 23.57], [0.0, 15.6, 24.51], [3.5, 13.89, 25.4], [1.75, 15.84, 25.21], [1.75, 13.75, 26.35], [1.75, 12.88, 26.81], [1.74, 6.2, 50.3], [1.74, 2.37, 50.58], [3.49, 3.08, 49.66], [3.49, 5.25, 49.58], [3.49, 6.03, 47.49], [3.49, 2.36, 47.56], [1.74, 3.07, 46.53], [1.74, 5.26, 46.53], [1.73, 6.01, 44.49], [1.74, 2.35, 44.49], [3.49, 3.09, 43.46], [3.49, 5.27, 43.47], [3.49, 6.01, 41.44], [3.49, 2.35, 41.43], [1.74, 3.09, 40.4], [1.73, 5.27, 40.41], [1.73, 6.01, 38.38], [1.74, 2.35, 38.37], [3.49, 3.09, 37.34], [3.49, 5.27, 37.35], [3.49, 6.01, 35.32], [3.49, 2.35, 35.31], [1.74, 3.09, 34.28], [1.73, 5.27, 34.29], [1.74, 6.0, 32.25], [1.74, 2.33, 32.27], [3.49, 3.08, 31.27], [3.49, 5.26, 31.23], [3.49, 6.04, 29.19], [3.49, 2.34, 29.22], [1.74, 3.24, 28.4], [1.74, 5.35, 28.16], [1.74, 0.36, 50.3], [1.74, 14.05, 50.58], [3.49, 14.76, 49.66], [3.49, 16.93, 49.58], [3.49, 0.19, 47.49], [3.49, 14.04, 47.56], [1.74, 14.75, 46.53], [1.74, 16.94, 46.53], [1.73, 0.17, 44.49], [1.74, 14.03, 44.49], [3.49, 14.77, 43.46], [3.49, 16.95, 43.47], [3.49, 0.17, 41.44], [3.49, 14.03, 41.43], [1.74, 14.77, 40.4], [1.73, 16.95, 40.41], [1.73, 0.17, 38.38], [1.74, 14.03, 38.37], [3.49, 14.77, 37.34], [3.49, 16.95, 37.35], [3.49, 0.17, 35.32], [3.49, 14.03, 35.31], [1.74, 14.77, 34.28], [1.73, 16.95, 34.29], [1.74, 0.14, 32.24], [1.74, 14.03, 32.26], [3.49, 14.77, 31.25], [3.49, 16.95, 31.22], [3.49, 0.14, 29.13], [3.49, 13.99, 29.22], [1.74, 14.83, 28.35], [1.74, 16.93, 28.16], [1.74, 12.04, 50.3], [1.74, 8.21, 50.58], [3.49, 8.92, 49.66], [3.49, 11.09, 49.58], [3.49, 11.87, 47.49], [3.49, 8.2, 47.56], [1.74, 8.91, 46.53], [1.74, 11.1, 46.53], [1.73, 11.85, 44.49], [1.74, 8.19, 44.49], [3.49, 8.93, 43.46], [3.49, 11.11, 43.47], [3.49, 11.85, 41.44], [3.49, 8.19, 41.43], [1.74, 8.93, 40.4], [1.73, 11.11, 40.41], [1.73, 11.85, 38.38], [1.74, 8.19, 38.37], [3.49, 8.93, 37.34], [3.49, 11.11, 37.35], [3.49, 11.85, 35.32], [3.49, 8.19, 35.31], [1.74, 8.93, 34.28], [1.73, 11.11, 34.29], [1.74, 11.84, 32.24], [1.74, 8.18, 32.26], [3.49, 8.95, 31.26], [3.49, 11.12, 31.24], [3.49, 11.8, 29.14], [3.49, 8.2, 29.24], [1.74, 9.0, 28.29], [1.74, 11.12, 28.16]], "relaxed_positions_A": [[3.5, 1.74, 7.02], [0.0, 1.75, 7.97], [0.0, 17.52, 8.81], [1.75, 1.75, 8.81], [1.76, 17.52, 9.66], [1.74, 17.51, 10.62], [3.5, 1.75, 11.09], [0.0, 1.75, 12.05], [0.0, 0.0, 12.89], [1.75, 1.75, 12.89], [1.75, 0.0, 13.74], [1.75, 0.0, 14.7], [0.0, 1.75, 15.17], [0.0, 1.75, 16.14], [0.0, 0.0, 16.98], [1.75, 1.75, 16.98], [1.75, 0.0, 17.82], [1.75, 0.0, 18.79], [0.0, 1.75, 19.26], [0.0, 1.75, 20.22], [0.0, 0.0, 21.07], [1.75, 1.75, 21.07], [1.75, 0.0, 21.91], [1.75, 17.42, 22.86], [3.5, 2.11, 23.08], [-0.01, 1.92, 24.02], [3.5, 0.04, 24.97], [1.75, 1.68, 24.52], [1.75, 0.2, 25.65], [1.74, 17.45, 26.65], [3.5, 5.25, 7.02], [0.0, 5.25, 7.97], [0.0, 3.5, 8.81], [1.75, 5.25, 8.81], [1.76, 3.5, 9.66], [1.74, 3.49, 10.62], [3.5, 5.25, 11.09], [0.0, 5.26, 12.05], [0.0, 3.5, 12.89], [1.75, 5.26, 12.89], [1.75, 3.5, 13.74], [1.75, 3.5, 14.7], [0.0, 5.26, 15.17], [0.0, 5.26, 16.14], [0.0, 3.5, 16.98], [1.75, 5.26, 16.98], [1.75, 3.5, 17.82], [1.75, 3.5, 18.79], [0.0, 5.26, 19.26], [0.0, 5.26, 20.22], [0.0, 3.5, 21.07], [1.75, 5.26, 21.07], [1.75, 3.5, 21.91], [1.75, 3.56, 22.87], [3.5, 5.32, 24.29], [3.5, 5.2, 25.25], [3.5, 3.25, 25.45], [1.74, 5.02, 26.13], [1.75, 2.84, 26.27], [1.75, 1.85, 26.33], [3.5, 8.75, 7.02], [0.0, 8.76, 7.97], [0.0, 7.01, 8.81], [1.75, 8.76, 8.81], [1.76, 7.01, 9.66], [1.74, 7.0, 10.62], [3.5, 8.76, 11.09], [0.0, 8.76, 12.05], [0.0, 7.01, 12.89], [1.75, 8.76, 12.89], [1.75, 7.01, 13.74], [1.75, 7.01, 14.7], [0.0, 8.76, 15.17], [0.0, 8.76, 16.14], [0.0, 7.01, 16.98], [1.75, 8.76, 16.98], [1.75, 7.01, 17.82], [1.75, 7.01, 18.79], [0.0, 8.76, 19.26], [0.0, 8.76, 20.22], [0.0, 7.01, 21.07], [1.75, 8.76, 21.07], [1.75, 7.01, 21.91], [1.75, 7.05, 22.87], [3.49, 8.26, 23.35], [3.5, 8.46, 24.28], [3.5, 7.15, 25.72], [1.75, 8.74, 25.03], [1.74, 7.62, 26.58], [1.74, 6.8, 27.16], [3.5, 12.26, 7.02], [0.0, 12.26, 7.97], [0.0, 10.51, 8.81], [1.75, 12.26, 8.81], [1.76, 10.51, 9.66], [1.74, 10.5, 10.62], [3.5, 12.26, 11.09], [0.0, 12.27, 12.05], [0.0, 10.51, 12.89], [1.75, 12.27, 12.89], [1.75, 10.51, 13.74], [1.75, 10.51, 14.7], [0.0, 12.27, 15.17], [0.0, 12.27, 16.14], [0.0, 10.51, 16.98], [1.75, 12.27, 16.98], [1.75, 10.51, 17.82], [1.75, 10.51, 18.79], [0.0, 12.27, 19.26], [0.0, 12.27, 20.22], [0.0, 10.51, 21.07], [1.75, 12.27, 21.07], [1.75, 10.51, 21.91], [1.75, 10.49, 22.87], [3.5, 12.67, 23.2], [-0.01, 12.48, 24.14], [3.5, 10.48, 24.79], [1.75, 12.26, 24.79], [1.75, 10.54, 25.48], [1.74, 10.8, 26.44], [3.5, 15.76, 7.02], [0.0, 15.77, 7.97], [0.0, 14.01, 8.81], [1.75, 15.77, 8.81], [1.76, 14.02, 9.66], [1.74, 14.01, 10.62], [3.5, 15.76, 11.09], [0.0, 15.77, 12.05], [0.0, 14.02, 12.89], [1.75, 15.77, 12.89], [1.75, 14.02, 13.74], [1.75, 14.02, 14.7], [0.0, 15.77, 15.17], [0.0, 15.77, 16.14], [0.0, 14.02, 16.98], [1.75, 15.77, 16.98], [1.75, 14.02, 17.82], [1.75, 14.02, 18.79], [0.0, 15.77, 19.26], [0.0, 15.77, 20.22], [0.0, 14.02, 21.07], [1.75, 15.77, 21.07], [1.75, 14.02, 21.91], [1.75, 13.98, 22.87], [3.5, 15.34, 23.63], [-0.01, 15.59, 24.56], [3.5, 13.88, 25.48], [1.75, 15.83, 25.29], [1.75, 13.71, 26.39], [1.75, 12.86, 26.89], [1.74, 6.19, 50.32], [1.75, 2.36, 50.61], [3.5, 3.07, 49.69], [3.5, 5.24, 49.61], [3.5, 6.02, 47.51], [3.5, 2.35, 47.58], [1.74, 3.06, 46.56], [1.74, 5.25, 46.55], [1.74, 6.0, 44.52], [1.74, 2.34, 44.52], [3.49, 3.08, 43.49], [3.49, 5.26, 43.49], [3.49, 6.0, 41.46], [3.49, 2.34, 41.46], [1.74, 3.08, 40.43], [1.74, 5.26, 40.43], [1.74, 6.0, 38.4], [1.74, 2.34, 38.4], [3.49, 3.08, 37.37], [3.49, 5.26, 37.37], [3.49, 6.0, 35.34], [3.49, 2.34, 35.34], [1.74, 3.08, 34.31], [1.74, 5.26, 34.31], [1.74, 6.0, 32.28], [1.74, 2.32, 32.29], [3.49, 3.07, 31.3], [3.49, 5.25, 31.25], [3.49, 6.04, 29.21], [3.49, 2.33, 29.24], [1.74, 3.25, 28.44], [1.74, 5.35, 28.17], [1.74, 0.35, 50.32], [1.75, 14.04, 50.61], [3.5, 14.75, 49.69], [3.5, 16.92, 49.61], [3.5, 0.18, 47.51], [3.5, 14.03, 47.58], [1.74, 14.74, 46.56], [1.74, 16.93, 46.55], [1.74, 0.16, 44.52], [1.74, 14.02, 44.52], [3.49, 14.76, 43.49], [3.49, 16.95, 43.49], [3.49, 0.16, 41.46], [3.49, 14.02, 41.46], [1.74, 14.76, 40.43], [1.74, 16.95, 40.43], [1.74, 0.16, 38.4], [1.74, 14.02, 38.4], [3.49, 14.76, 37.37], [3.49, 16.95, 37.37], [3.49, 0.16, 35.34], [3.49, 14.02, 35.34], [1.74, 14.76, 34.31], [1.74, 16.95, 34.31], [1.74, 0.14, 32.27], [1.74, 14.02, 32.29], [3.49, 14.77, 31.29], [3.49, 16.95, 31.23], [3.49, 0.13, 29.15], [3.49, 13.99, 29.25], [1.74, 14.83, 28.38], [1.74, 16.92, 28.17], [1.74, 12.03, 50.32], [1.75, 8.2, 50.61], [3.5, 8.91, 49.69], [3.5, 11.08, 49.61], [3.5, 11.86, 47.51], [3.5, 8.19, 47.58], [1.74, 8.9, 46.56], [1.74, 11.09, 46.55], [1.74, 11.84, 44.52], [1.74, 8.18, 44.52], [3.49, 8.92, 43.49], [3.49, 11.1, 43.49], [3.49, 11.84, 41.46], [3.49, 8.18, 41.46], [1.74, 8.92, 40.43], [1.74, 11.1, 40.43], [1.74, 11.84, 38.4], [1.74, 8.18, 38.4], [3.49, 8.92, 37.37], [3.49, 11.1, 37.37], [3.49, 11.84, 35.34], [3.49, 8.18, 35.34], [1.74, 8.92, 34.31], [1.74, 11.1, 34.31], [1.74, 11.84, 32.27], [1.74, 8.17, 32.29], [3.49, 8.94, 31.29], [3.49, 11.11, 31.26], [3.49, 11.8, 29.17], [3.49, 8.21, 29.26], [1.74, 9.02, 28.31], [1.74, 11.14, 28.15]], "largest_force_eV_per_A": 0.05}, "notes_on_the_results": {"warnings": ["r²SCAN all but closes InN's gap, so its edges are less sure.", "The joined cell has rearranged, moving an atom of H in LiOH by 1.8 Å, and another search could end elsewhere."]}, "run_times": ["structure search with the learned potential PET-MAD and D3 (246 atoms): 1,233 s on 16 vCPUs (AMD EPYC).", "r²SCAN+rVV10 potentials and edges of a bulk crystal in our DFT code, 2 runs (4 to 6 atoms): 3 to 4 s each on 16 vCPUs (AMD EPYC).", "HSE06 band edges of a bulk crystal in our DFT code, 2 runs (4 to 6 atoms): 5 to 6 s each on 16 vCPUs (AMD EPYC).", "r²SCAN+rVV10 relaxation of a slab in our DFT code, 3 runs (96 to 246 atoms): 201 to 777 s each on 16 vCPUs (AMD EPYC, Intel Xeon).", "r²SCAN+rVV10 single point of a slab in our DFT code, 3 runs (96 to 246 atoms): 51 to 254 s each on 16 vCPUs (AMD EPYC)."]}